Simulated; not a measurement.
{"material": "I4/mmm WSi₂(110) on R-3m KDyS₂(10-14)", "family": "metals on semiconductors and insulators", "design": {"substrate": "KDyS2", "film": "WSi2", "fit": 1}, "method": "One abrupt interface between two stoichiometric slabs in vacuum, at 0 K, with the film strained to the substrate. Each crystal was relaxed beforehand in r²SCAN+rVV10 in VASP. The learned potential PET-MAD ranked its faces and endings, and with D3 chose the arrangement, and but for a ferromagnet set the film's thinning and inner displacements and each slab's far face, which DFT holds as they are. r²SCAN+rVV10 in our DFT code (PAW, 480 eV, dipole correction) relaxed up to 6 Å on each side of the interface, and the same atoms of each slab alone, for up to three pairs of endings. The values are those of the pair with the highest work of separation less what its two cuts cost in the potential. Band edges are those of the unstrained bulk crystals in HSE06, plus any spin–orbit shift from r²SCAN in VASP, lined up by the atoms' potentials in each slab's middle, and followed to the interface along any field there.", "check_against_measurements": {"summary": "The barriers were compared with published measurements on 249 pairs, whatever face was measured and with a pair's two barriers related by its measured gap, and were 0.45 eV off for electrons and 0.53 for holes (root mean square), with the largest misses on wide gaps. Their differences between two substrates under one metal beat predicting none, though for electrons only narrowly without the gaps of over 5 eV, but those between two metals on one substrate didn't: they were 0.44 eV off against 0.38, though 70% of those measured at 0.2 eV or more had the right sign. The works were compared with those of 62 pairs, mostly from liquid drops on ceramics or glass and then raised by 28% (the median by which the solid metals' calculated surface energies exceed their liquids' measured surface tensions), and were 0.76 J/m² too high on average, most of all on nitrides, SiC and diamond, and their differences were worse than predicting none (1.04 against 0.54 J/m²). The dipole is unchecked. Where two metals' barriers were calculated to differ by 0.65 eV or more, the measured difference was typically a third of that, so a ranking of metals is the calculation's, and may not hold in real contacts. The 25 electron barriers that were calculated at 0.6 eV or less, with 1.5 eV or more for holes, were 0.5 eV too low on average. About a fifth of the library was added after this comparison: most of its magnets, ordered alloys and semimetals, every crystal of over 24 atoms, and those with Pr, Nd or a noble gas. Eleven electron barriers with those metals, seven of them Cr's, were then 0.77 eV off, or 0.43 without Cr on BN, which was 2.2 eV too low. Three more were stopped unfinished.", "properties": {"electron barrier": {"bar": "missed, with an error in a change of substrate of 0.63 eV, against a bar of 0.40 and 1.31 for predicting no change", "least_change_taken_as_resolved": "0.65 eV"}, "hole barrier": {"bar": "missed, with an error in a change of substrate of 0.80 eV, against a bar of 0.40 and 1.71 for predicting no change", "least_change_taken_as_resolved": "0.8 eV"}}, "failed": {"a barrier's change between two metals on one substrate": "an error of 0.44 eV, against a bar of 0.40 and 0.38 for predicting no change", "work of separation": "an error in a change of 1.04 J/m², against a bar of 0.45 and 0.54 for predicting no change"}}, "known_limit": "Against measurements of liquid metals on crystals with a gap, this method's works of separation did worse than predicting no change. They are those of ideal, clean faces, and can be many times the measured ones, above all on diamond, SiC and nitrides. Where our DFT code holds a lanthanide's 4f shell in the core, it uses pslibrary's PAW files with an added f projector. That projector was set by agreement with VASP, so a repeat in VASP isn't wholly independent.", "warnings": ["The 4f electrons of Dy are held in the core, as for a trivalent atom.", "Nothing tests whether the two crystals would react, or whether this interface could be grown. Other faces, endings or oxygen contents can give very different values."], "substrate": {"formula": "KDyS2", "space_group": "R-3m", "lattice_lengths_A": [4.018, 4.018, 21.822], "face": "(10-14)", "cells_in_the_ending": 1, "outer_planes_before_relaxing": "KDyS, S at 0.4 Å, KDyS at 3.1 Å", "hse06_gap_eV": 3.16, "spin_orbit_coupling_included": true, "bare_ionisation_energy_eV": 5.37, "bare_electron_affinity_eV": 2.21}, "film": {"formula": "WSi2", "space_group": "I4/mmm", "lattice_lengths_A": [3.204, 3.204, 7.795], "face": "(110)", "cells_in_the_ending": 1, "outer_planes_before_relaxing": "WSi₂, WSi₂ at 2.3 Å", "bare_work_function_eV": 4.28}, "fit": "4 cells of WSi₂(110) on 2 of KDyS₂(10-14), with [3-3-1] along [1-210], in 69.3 Å² and 128 atoms; the film is strained by +2.6% and −4.3% in the plane and +0.7% along its normal", "values": {"electron_barrier_eV": 1.05, "hole_barrier_eV": 2.12, "work_of_separation_J_per_m2": 1.04, "shortest_distance_across_A": 2.63, "interface_dipole_eV": 1.03}, "standard_errors": {}, "definitions": {"electron_barrier_eV": "The substrate's conduction edge less the Fermi level.", "hole_barrier_eV": "The Fermi level less the substrate's valence edge.", "work_of_separation_J_per_m2": "The energy to part the interface into two relaxed slabs, with the film still strained.", "shortest_distance_across_A": "The shortest distance between an atom of the substrate and one of the film.", "interface_dipole_eV": "How far joining raises the film's levels against the substrate's, from where a common vacuum level puts them."}, "search": ["the learned potential PET-MAD, with D3's dispersion, relaxed 32 placings, and has a work of separation of 1.37 J/m² for this one", "KDyS₂ ends, before relaxing and in one cell of its face, in KDyS, S at 0.4 Å, KDyS at 3.1 Å", "WSi₂ ends, before relaxing and in one cell of its face, in WSi₂, WSi₂ at 2.3 Å", "the potential has no spin, and was given Y in place of Dy"], "other_endings": [], "bonding": "shortest distance across 2.63 Å (W–S, the film's atom first); contacts within 1.17 times their covalent radii and 0.7 Å of both atoms' shortest: W–S 4.3 per nm² at 2.63–2.73 Å, Si–Dy 5.8 per nm² at 2.91–3.03 Å, Si–K 5.8 per nm² at 3.17–3.31 Å, W–K 2.9 per nm² at 3.74–3.79 Å", "structure": {"cell_A": [[8.037, 0.0, 0.0], [0.0, 8.628, 0.0], [0.0, 0.0, 46.08]], "symbols": "S K Dy S S K Dy S S K Dy S S K Dy S S K Dy S S K Dy S S K Dy S S K Dy S S K Dy S S K Dy S S K Dy S S K Dy S S K Dy S S K Dy S W Si Si W Si Si W Si Si W Si Si W Si Si W Si Si W Si Si W Si Si W Si Si W Si Si W Si Si W Si Si W Si Si W Si Si W Si Si W Si Si W Si Si W Si Si W Si Si W Si Si W Si Si W Si Si W Si Si W Si Si", "substrate_atoms": 56, "positions_from_the_learned_potential_A": [[2.01, 8.45, 7.07], [0.01, 5.97, 7.07], [8.04, 1.56, 7.45], [2.01, 3.48, 7.42], [0.0, 1.69, 10.1], [2.01, 7.85, 10.17], [2.01, 3.6, 10.17], [8.04, 5.45, 10.35], [2.01, 3.58, 12.95], [0.0, 1.14, 13.13], [0.0, 5.46, 13.13], [2.01, 7.33, 13.31], [0.0, 5.45, 15.88], [2.01, 3.01, 16.06], [2.01, 7.33, 16.06], [0.0, 0.57, 16.24], [2.01, 7.33, 18.81], [0.0, 4.88, 19.0], [0.0, 0.57, 19.0], [2.01, 2.44, 19.18], [0.02, 0.56, 21.74], [2.01, 6.75, 21.96], [2.01, 2.44, 21.93], [0.03, 4.3, 22.15], [2.02, 2.43, 24.95], [8.01, 8.55, 24.7], [0.0, 4.24, 24.93], [2.03, 6.31, 25.12], [6.03, 8.45, 7.07], [4.02, 5.97, 7.07], [4.02, 1.56, 7.45], [6.03, 3.48, 7.42], [4.02, 1.69, 10.1], [6.03, 7.85, 10.17], [6.03, 3.6, 10.17], [4.02, 5.45, 10.35], [6.03, 3.58, 12.95], [4.02, 1.14, 13.13], [4.02, 5.46, 13.13], [6.03, 7.33, 13.31], [4.02, 5.45, 15.88], [6.03, 3.01, 16.06], [6.03, 7.33, 16.06], [4.02, 0.57, 16.24], [6.03, 7.33, 18.81], [4.02, 4.88, 19.0], [4.02, 0.57, 19.0], [6.03, 2.44, 19.18], [4.0, 0.56, 21.72], [6.04, 6.72, 21.96], [6.03, 2.43, 21.93], [3.99, 4.3, 22.12], [6.02, 2.3, 24.62], [4.06, 8.55, 24.66], [4.02, 4.23, 24.88], [6.02, 5.97, 25.15], [8.03, 1.86, 38.84], [1.39, 8.31, 39.01], [6.64, 4.04, 39.01], [6.02, 5.09, 36.62], [7.37, 2.94, 36.7], [0.66, 0.78, 36.7], [8.03, 1.86, 34.4], [1.34, 8.33, 34.4], [6.68, 4.02, 34.4], [6.02, 5.09, 32.14], [7.37, 2.94, 32.15], [0.66, 0.78, 32.15], [0.01, 1.87, 29.91], [1.35, 8.34, 29.87], [6.69, 4.02, 29.86], [6.01, 0.78, 27.76], [7.36, 2.9, 27.61], [0.62, 0.78, 27.66], [8.03, 6.17, 38.84], [1.39, 4.0, 39.01], [6.64, 8.35, 39.01], [6.02, 0.78, 36.62], [7.37, 7.26, 36.7], [0.66, 5.09, 36.7], [8.03, 6.17, 34.4], [1.34, 4.01, 34.4], [6.68, 8.33, 34.4], [6.02, 0.78, 32.14], [7.37, 7.25, 32.16], [0.66, 5.09, 32.15], [8.04, 6.17, 29.91], [1.35, 4.01, 29.86], [6.68, 8.33, 29.9], [6.02, 5.12, 27.62], [7.39, 7.27, 27.67], [0.64, 5.1, 27.69], [4.02, 4.02, 38.84], [5.41, 1.84, 39.01], [2.62, 6.19, 39.01], [2.0, 7.25, 36.62], [3.35, 5.1, 36.7], [4.68, 2.93, 36.7], [4.01, 4.02, 34.4], [5.36, 1.86, 34.4], [2.66, 6.17, 34.4], [2.0, 7.25, 32.14], [3.35, 5.1, 32.15], [4.67, 2.94, 32.15], [4.01, 4.02, 29.89], [5.35, 1.86, 29.89], [2.67, 6.18, 29.86], [2.01, 2.93, 27.58], [3.37, 5.08, 27.66], [4.68, 2.95, 27.6], [4.02, 8.33, 38.84], [5.41, 6.15, 39.01], [2.62, 1.88, 39.01], [2.0, 2.94, 36.62], [3.35, 0.78, 36.7], [4.68, 7.25, 36.7], [4.01, 8.33, 34.4], [5.36, 6.17, 34.4], [2.66, 1.86, 34.4], [2.01, 2.94, 32.14], [3.35, 0.79, 32.15], [4.67, 7.25, 32.16], [4.0, 8.33, 29.92], [5.36, 6.17, 29.86], [2.66, 1.86, 29.84], [2.0, 7.22, 27.64], [3.38, 0.75, 27.63], [4.65, 7.29, 27.63]], "relaxed_positions_A": [[2.01, 8.45, 7.07], [0.01, 5.97, 7.07], [8.04, 1.56, 7.45], [2.01, 3.48, 7.42], [0.0, 1.69, 10.1], [2.01, 7.85, 10.17], [2.01, 3.6, 10.17], [8.04, 5.45, 10.35], [2.01, 3.58, 12.95], [0.0, 1.14, 13.13], [0.0, 5.46, 13.13], [2.01, 7.33, 13.31], [0.0, 5.45, 15.88], [2.01, 3.01, 16.06], [2.01, 7.33, 16.06], [0.0, 0.57, 16.24], [2.01, 7.33, 18.81], [0.0, 4.88, 19.0], [0.0, 0.57, 19.0], [2.01, 2.44, 19.18], [0.01, 0.55, 21.72], [2.0, 6.72, 21.93], [2.0, 2.44, 21.94], [0.01, 4.28, 22.17], [2.02, 2.42, 24.86], [8.04, 8.55, 24.68], [0.0, 4.22, 24.96], [2.03, 6.28, 25.06], [6.03, 8.45, 7.07], [4.02, 5.97, 7.07], [4.02, 1.56, 7.45], [6.03, 3.48, 7.42], [4.02, 1.69, 10.1], [6.03, 7.85, 10.17], [6.03, 3.6, 10.17], [4.02, 5.45, 10.35], [6.03, 3.58, 12.95], [4.02, 1.14, 13.13], [4.02, 5.46, 13.13], [6.03, 7.33, 13.31], [4.02, 5.45, 15.88], [6.03, 3.01, 16.06], [6.03, 7.33, 16.06], [4.02, 0.57, 16.24], [6.03, 7.33, 18.81], [4.02, 4.88, 19.0], [4.02, 0.57, 19.0], [6.03, 2.44, 19.18], [4.0, 0.56, 21.71], [6.03, 6.71, 21.95], [6.03, 2.43, 21.94], [4.01, 4.28, 22.12], [6.0, 2.25, 24.66], [4.02, 8.54, 24.61], [4.02, 4.23, 24.88], [6.02, 5.97, 25.08], [8.04, 1.87, 38.86], [1.39, 8.32, 39.03], [6.64, 4.05, 39.03], [6.02, 5.11, 36.64], [7.37, 2.95, 36.72], [0.66, 0.79, 36.71], [8.03, 1.87, 34.42], [1.35, 8.34, 34.42], [6.68, 4.03, 34.42], [6.02, 5.1, 32.14], [7.37, 2.95, 32.16], [0.66, 0.79, 32.16], [0.01, 1.88, 29.89], [1.34, 8.35, 29.87], [6.69, 4.02, 29.84], [6.02, 0.8, 27.71], [7.36, 2.93, 27.58], [0.62, 0.78, 27.66], [8.04, 6.18, 38.86], [1.39, 4.01, 39.03], [6.64, 8.36, 39.03], [6.02, 0.79, 36.64], [7.37, 7.27, 36.72], [0.66, 5.1, 36.71], [8.03, 6.18, 34.42], [1.35, 4.03, 34.42], [6.68, 8.34, 34.42], [6.02, 0.79, 32.14], [7.37, 7.26, 32.17], [0.66, 5.11, 32.16], [8.03, 6.18, 29.9], [1.35, 4.02, 29.85], [6.68, 8.34, 29.88], [6.03, 5.15, 27.58], [7.4, 7.28, 27.66], [0.66, 5.12, 27.66], [4.02, 4.03, 38.86], [5.41, 1.85, 39.03], [2.62, 6.21, 39.03], [2.01, 7.26, 36.64], [3.35, 5.11, 36.72], [4.68, 2.95, 36.71], [4.02, 4.03, 34.42], [5.36, 1.87, 34.42], [2.67, 6.19, 34.42], [2.01, 7.26, 32.15], [3.36, 5.11, 32.15], [4.67, 2.95, 32.16], [4.02, 4.02, 29.86], [5.37, 1.87, 29.86], [2.66, 6.2, 29.85], [2.0, 2.92, 27.53], [3.36, 5.1, 27.63], [4.67, 2.97, 27.56], [4.02, 8.34, 38.86], [5.41, 6.17, 39.03], [2.62, 1.89, 39.03], [2.01, 2.95, 36.64], [3.35, 0.8, 36.72], [4.68, 7.26, 36.71], [4.02, 8.34, 34.42], [5.36, 6.18, 34.42], [2.67, 1.87, 34.42], [2.01, 2.95, 32.14], [3.35, 0.79, 32.15], [4.68, 7.26, 32.16], [4.01, 8.34, 29.9], [5.37, 6.18, 29.84], [2.66, 1.88, 29.83], [2.01, 7.24, 27.61], [3.4, 0.76, 27.63], [4.65, 7.31, 27.62]], "largest_force_eV_per_A": 0.042}, "run_times": ["structure search with the learned potential PET-MAD and D3 (128 atoms): 187 s on 16 vCPUs (AMD EPYC).", "r²SCAN+rVV10 potentials and edges of a bulk crystal in our DFT code (4 atoms): 7 s on 16 vCPUs (AMD EPYC).", "HSE06 band edges of a bulk crystal in our DFT code (4 atoms): 57 s on 16 vCPUs (AMD EPYC).", "r²SCAN+rVV10 relaxation of a slab in our DFT code, 3 runs (56 to 128 atoms): 25 to 295 s each on 16 vCPUs (AMD EPYC, Intel Xeon).", "r²SCAN+rVV10 single point of a slab in our DFT code, 3 runs (56 to 128 atoms): 36 to 238 s each on 16 vCPUs (AMD EPYC, Intel Xeon)."]}